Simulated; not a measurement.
{"formula": "LaCuSeS", "space_group": "P2_1/c", "property": "phonon spectrum", "method": {"name": "harmonic phonons by finite displacements in r²SCAN", "program": "The DFT code for the forces and phonopy 4.13 for the interpolation, with our own scripts for the force constants and sums", "known_error": "In our tests of r²SCAN on insulators without moments, the highest optical frequency at Γ, without any longitudinal shift, was typically 1.3% from the measured one (91 crystals) and the entropy at 298 K 1.2% (62), with nine in ten within about 6 and 4%, but one soft polar mode was 30% too low."}, "notes": ["The force constants are from frozen waves at 8 distinct wavevectors, on a superlattice that is at least 13 Å across.", "The LO–TO splitting is from Born charges and ε∞ found by perturbation theory with r²SCAN.", "The optical frequencies at Γ are without the shift of the longitudinal modes.", "The sums over the modes are given whether or not the crystal survives to each temperature, and leave out anharmonicity and thermal expansion.", "An instability between the calculated wavevectors could be missed, as could a weak one to a uniform strain.", "The Debye temperature is that of a Debye spectrum with the same mean frequency, and can lie far from the usual one, which rests on the sound waves.", "The dispersion's lines are in the reciprocal axes of the conventional cell, and run from Γ up to the wave that doubles the primitive cell. A point with * is interpolated, which is least sure for the lowest branches, and can make a real mode imaginary. At ζ = 0 the longitudinal modes have their shift for that direction.", "Wavevectors q are in the reciprocal axes of the conventional cell.", "The remaining notes are on the crystal's structure and ground state.", "r²SCAN puts Cu's and Ag's filled d levels too high, so such a compound's gap is typically 0.6 to 1.1 eV too narrow, and can close."], "values": {"has_imaginary_modes": false, "highest_frequency_cm-1": 302, "optical_frequencies_at_gamma_cm-1": [61, 65, 74, 75, 76, 80, 84, 84, 90, 92, 94, 96, 98, 100, 104, 106, 108, 110, 124, 136, 139, 140, 144, 144, 151, 154, 164, 165, 166, 166, 168, 173, 176, 207, 208, 220, 226, 249, 253, 268, 269, 271, 280, 281, 287], "highest_longitudinal_frequency_at_gamma_cm-1": 302, "frequencies_at_zone_boundary_cm-1": {"q = (1/2, 0, 1/2)": [47, 47, 56, 56, 73, 73, 74, 74, 83, 83, 87, 87, 96, 96, 97, 97, 108, 108, 108, 108, 118, 118, 121, 121, 146, 146, 148, 148, 157, 157, 161, 161, 169, 169, 180, 180, 215, 215, 233, 233, 260, 260, 265, 265, 272, 272, 282, 282], "q = (1/2, 0, 0)": [48, 49, 50, 55, 66, 70, 75, 79, 82, 83, 86, 87, 90, 92, 93, 101, 102, 103, 105, 109, 111, 118, 131, 132, 141, 141, 150, 155, 161, 161, 165, 168, 168, 170, 175, 189, 207, 209, 221, 227, 249, 252, 265, 269, 271, 279, 283, 302], "q = (0, 0, 1/2)": [50, 50, 51, 51, 71, 71, 75, 75, 83, 83, 86, 86, 92, 92, 99, 99, 101, 101, 105, 105, 120, 120, 134, 134, 142, 142, 150, 150, 156, 156, 164, 164, 166, 166, 178, 178, 216, 216, 234, 234, 260, 260, 270, 270, 276, 276, 282, 282], "q = (0, 1/2, 0)": [51, 51, 57, 57, 69, 69, 73, 73, 85, 85, 88, 88, 92, 92, 100, 100, 104, 104, 108, 108, 116, 116, 123, 123, 145, 145, 148, 148, 155, 155, 164, 164, 170, 170, 176, 176, 211, 211, 234, 234, 257, 257, 270, 270, 275, 275, 293, 293], "q = (1/2, 1/2, 0)": [54, 54, 62, 62, 66, 66, 69, 69, 78, 78, 80, 80, 91, 91, 96, 96, 107, 107, 111, 111, 126, 126, 133, 133, 144, 144, 150, 150, 156, 156, 162, 162, 170, 170, 177, 177, 211, 211, 230, 230, 251, 251, 268, 268, 272, 272, 291, 291], "q = (1/2, 1/2, 1/2)": [57, 57, 59, 59, 68, 68, 72, 72, 79, 79, 80, 80, 86, 86, 97, 97, 106, 106, 107, 107, 131, 131, 131, 131, 147, 147, 148, 148, 160, 160, 166, 166, 167, 167, 175, 175, 223, 223, 235, 235, 256, 256, 263, 263, 275, 275, 277, 277], "q = (0, 1/2, 1/2)": [58, 58, 64, 64, 70, 70, 72, 72, 79, 79, 79, 79, 92, 92, 98, 98, 105, 105, 108, 108, 120, 120, 131, 131, 145, 145, 148, 148, 157, 157, 162, 162, 165, 165, 181, 181, 225, 225, 236, 236, 259, 259, 263, 263, 276, 276, 279, 279]}, "dispersion_cm-1": {"(ζ, 0, 0)": {"ζ = 0": [0, 0, 0, 61, 65, 74, 76, 77, 80, 84, 85, 90, 92, 94, 96, 98, 100, 106, 108, 110, 117, 124, 135, 139, 140, 144, 144, 151, 164, 164, 165, 166, 166, 168, 176, 192, 208, 208, 220, 226, 249, 253, 268, 269, 271, 280, 287, 302], "ζ = 1/4*": [28, 33, 45, 59, 62, 71, 72, 77, 80, 84, 85, 91, 92, 94, 97, 99, 100, 100, 106, 110, 115, 121, 132, 136, 141, 142, 150, 151, 161, 162, 165, 166, 167, 169, 176, 190, 207, 209, 221, 227, 249, 252, 266, 269, 271, 280, 285, 302], "ζ = 1/2": [48, 49, 50, 55, 66, 70, 75, 79, 82, 83, 86, 87, 90, 92, 93, 101, 102, 103, 105, 109, 111, 118, 131, 132, 141, 141, 150, 155, 161, 161, 165, 168, 168, 170, 175, 189, 207, 209, 221, 227, 249, 252, 265, 269, 271, 279, 283, 302]}, "(0, ζ, 0)": {"ζ = 0": [0, 0, 0, 61, 66, 74, 75, 76, 80, 84, 85, 90, 93, 94, 96, 98, 102, 104, 106, 109, 110, 124, 135, 139, 143, 144, 151, 154, 158, 164, 165, 166, 166, 168, 173, 176, 207, 208, 226, 249, 253, 256, 268, 271, 276, 280, 281, 299], "ζ = 1/4*": [29, 31, 52, 62, 67, 71, 76, 77, 78, 80, 82, 87, 93, 95, 97, 101, 101, 104, 106, 110, 110, 121, 129, 141, 142, 147, 149, 151, 153, 161, 161, 165, 167, 171, 174, 178, 209, 210, 227, 244, 255, 258, 268, 271, 275, 277, 287, 297], "ζ = 1/2": [51, 51, 57, 57, 69, 69, 73, 73, 85, 85, 88, 88, 92, 92, 100, 100, 104, 104, 108, 108, 116, 116, 123, 123, 145, 145, 148, 148, 155, 155, 164, 164, 170, 170, 176, 176, 211, 211, 234, 234, 257, 257, 270, 270, 275, 275, 293, 293]}, "(0, 0, ζ)": {"ζ = 0": [0, 0, 0, 61, 65, 74, 76, 80, 84, 85, 85, 90, 92, 94, 96, 98, 100, 104, 106, 108, 110, 124, 135, 140, 144, 144, 150, 151, 156, 164, 165, 166, 166, 168, 175, 176, 208, 211, 220, 249, 253, 265, 268, 269, 271, 280, 283, 287], "ζ = 1/4*": [27, 30, 47, 61, 65, 70, 71, 78, 83, 85, 86, 89, 93, 94, 97, 99, 101, 102, 104, 107, 117, 122, 130, 141, 143, 145, 148, 152, 157, 160, 160, 166, 166, 168, 177, 178, 211, 217, 219, 248, 252, 267, 268, 269, 271, 279, 282, 285], "ζ = 1/2": [50, 50, 51, 51, 71, 71, 75, 75, 83, 83, 86, 86, 92, 92, 99, 99, 101, 101, 105, 105, 120, 120, 134, 134, 142, 142, 150, 150, 156, 156, 164, 164, 166, 166, 178, 178, 216, 216, 234, 234, 260, 260, 270, 270, 276, 276, 282, 282]}}, "density_of_states": {"bin_width_cm-1": 20, "percent_of_modes": [0, 1, 6, 12, 14, 11, 6, 13, 11, 1, 3, 4, 5, 9, 4, 0]}, "mean_frequency_cm-1": 148, "mean_frequency_by_element_cm-1": {"La": 109, "Cu": 109, "Se": 136, "S": 240}, "debye_temperature_of_the_mean_frequency_K": 284, "widest_gap_cm-1": 15, "branch_groups": [{"branches": 36, "range_cm-1": [0, 192], "kinetic_energy_percent": {"Se": 33, "Cu": 32, "La": 32}}, {"branches": 12, "range_cm-1": [207, 302], "kinetic_energy_percent": {"S": 90}}], "zero_point_energy_meV_per_atom": 27.5, "vibrational_free_energy_meV_per_atom": {"50 K": 27, "100 K": 22, "200 K": 0, "298 K": -34, "600 K": -179, "1000 K": -431}, "vibrational_entropy_J_per_K_mol_atoms": {"50 K": 4.8, "100 K": 13.9, "200 K": 27.9, "298 K": 37.1, "600 K": 54.0, "1000 K": 66.7}, "isochoric_heat_capacity_J_per_K_mol_atoms": {"50 K": 9.1, "100 K": 17.2, "200 K": 22.4, "298 K": 23.7, "600 K": 24.6, "1000 K": 24.8}, "isochoric_specific_heat_at_298_K_J_per_g_K": 0.302, "mean_on_site_force_constant_N_per_m": {"La": 114, "Cu": 53, "Se": 94, "S": 114}, "rms_displacement_along_one_axis_at_298_K_Å": {"La": 0.088, "Cu": 0.126, "Se": 0.093, "S": 0.088}, "rms_displacement_along_one_axis_at_0_K_Å": {"La": 0.037, "Cu": 0.054, "Se": 0.043, "S": 0.05}, "rms_displacement_by_axis_at_298_K_Å": {"La": {"a": 0.095, "b": 0.08, "c": 0.088}, "Cu": {"a": 0.112, "b": 0.138, "c": 0.124}, "Se": {"a": 0.097, "b": 0.087, "c": 0.095}, "S": {"a": 0.091, "b": 0.085, "c": 0.088}}}, "structure": {"cell": {"a": 6.519, "b": 7.499, "c": 7.166, "beta": 96.47}, "sites": [["La", "4e", 0.1724, 0.0437, 0.2898], ["Cu", "4e", 0.4302, 0.6626, 0.4551], ["Se", "4e", 0.396, 0.1101, 0.7237], ["S", "4e", 0.0935, 0.7267, 0.4999]], "relaxed_in": "r²SCAN", "starting_structure": "a guess, made by putting other elements into another crystal's structure, and relaxing or resizing it with learned potentials"}, "ground_state": {"method": "r²SCAN", "program": "dft", "energy_above_hull_meV_per_atom": 0, "magnetic_order": "none"}, "notes_on_the_results": {"notes": ["The zone's boundary is listed only where a wave doubles the cell. The softest mode there has 59% of its kinetic energy on La, 22% on Se and 14% on Cu. La moves furthest."]}, "run_times": {"this_property": ["r²SCAN single point (16 atoms, 96 k-points): 43 s on 4 vCPUs (AMD EPYC).", "r²SCAN single point, 108 runs: from 19 s (16 atoms, 96 k-points) to 85 s (32 atoms, 48 k-points) on 16 vCPUs, summing to 79 min.", "r²SCAN DFPT permittivity and Born charges with their ground state (16 atoms, 72 k-points, 252-point k-mesh for the density and further k-points of its own for the field's response): 4.5 min on 16 vCPUs (AMD EPYC).", "phonopy, phonon spectrum and thermal properties from given force constants (16 atoms): 9 s on 4 vCPUs (Intel Xeon).", "phonopy, phonon density of states from given force constants (16 atoms): 3 s on 4 vCPUs (Intel Xeon).", "phonopy, phonon dispersion from given force constants (16 atoms): 2 s on 4 vCPUs (Intel Xeon).", "Together these used 22 vCPU-hours."]}}